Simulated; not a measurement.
{"subject": "The ideal tensile strength of the (10-15)[1-210] symmetric tilt boundary of Ru (hcp)", "series": ["Tensile strength of grain boundaries in Ru (hcp): symmetric tilt about [1-210]", "Tensile strength of the (10-15)[1-210] symmetric tilt boundary in hcp crystals"], "method": "Plane-wave PAW DFT in VASP 6.6.1 (our patched build, which its runs name), at 0 K, without vibrations or spin–orbit coupling. A periodic bicrystal is stretched along its boundaries' normal, with its width held at the bulk's and no shear strain, and its atoms are relaxed at each step. The strength is the highest normal stress on that path. r²SCAN, PBEsol and RPBE each have a path of their own, on their own lattice and with their own random shaking. The cell is too small for a crack or a dislocation to start locally, so this is an ideal strength, far above a real one. The cell has 60 sites, is 2.7 Å across at its narrowest, and has two equivalent boundaries about 12 Å apart. Their starting form was proposed by a search on potentials, relaxed by DFT in our DFT code, and scaled to VASP's lattice. Strains count from that clean cell's height. The steps are of 3% strain, until the stress has fallen by a fifth, or for three steps after its highest. A bicrystal goes on past such a fall while it has slid more than it has opened, and for up to six steps after its highest while its stress is rising again. Two more, of 1.5% and 0.75%, then start from the highest point so far, and from any earlier peak that it fell a fifth from. Each step's start is shaken by 0.02 Å, and relaxed without symmetry, by an optimiser of ours, to 0.008 eV/Å, or until its stress is 30% under the highest. So a stress that is marked as not fully relaxed shows only where we stopped, and might have fallen to nothing. No test for saddles follows, and the highest point usually lies slightly past an instability. The perfect crystal is stretched along the same direction, but unshaken and in its smallest cell, so no slip or longer wave can lower its strength. The datasets are Ru_pv, the cutoff is 450 eV, and the Gaussian smearing is 0.15 eV. The bicrystal's mesh is 11×2×1. Stresses are corrected for the basis's own (Pulay) stress, which was found from the bulk's energies, and is +0.2 GPa in r²SCAN. The k-points that are listed for the lattice's runs are counted before the crystal's symmetry reduced them. The paths have no spin. r²SCAN's highest point is also solved from a start with parallel moments on its transition metals, though a rough first run in PBEsol can remove weak ones.", "known_errors": "In our tests, other shaking and a finer k-mesh changed 15 strengths of six boundaries by a median 2%, but one by over 10% (Cu with Bi), and moved Cu's stresses before the peak by up to 9% of its strength, and Al's by about 5%. Merely rerunning an Ir boundary that rearranges changed its strength by up to 12%. Doubling the cell's narrow side lowered the strength of Mo's Σ5 (310) by 11%, and made the Σ3 (111) of Mo and W give way sooner too, but didn't change that of NiAl's Σ5 (310). A second code, our DFT code, with the unstretched cell's height and shear relaxed, gave seven r²SCAN strengths from 5% lower to 0.5% higher. ", "lab_check": "Ideal strengths of grain boundaries have no lab check, as real ones fail from flaws at far lower stresses.", "the_perfect_crystal": {"strain_percent_and_stress_GPa": {"r²SCAN": [[0.0, -0.1], [3.0, 17.6], [6.0, 31.1], [9.0, 40.7], [12.0, 43.7], [12.75, 41.9], [13.5, 40.0], [15.0, 37.9], [18.0, 34.3]], "PBEsol": [[0.0, -0.5], [3.0, 17.9], [6.0, 31.9], [9.0, 41.8], [12.0, 46.5], [12.75, 45.2], [13.5, 43.6], [15.0, 40.9], [18.0, 37.4], [21.0, 34.4]], "RPBE": [[0.0, -0.2], [3.0, 15.5], [6.0, 27.3], [9.0, 35.7], [12.0, 37.7], [12.75, 36.3], [13.5, 35.0], [15.0, 33.0], [18.0, 30.1]]}, "strength_GPa": {"r²SCAN": 43.7, "PBEsol": 46.5, "RPBE": 37.7}, "r²SCAN_at_the_highest_stress": {"mean_sideways_stress_GPa": 16.4, "shear_stress_on_the_plane_GPa": 4.2}}, "the_boundary": {"strain_percent_and_stress_GPa": {"r²SCAN": [[0.0, 0.0], [3.0, 13.1], [6.0, 22.8], [9.0, 28.6], [9.75, 29.3], [10.5, 19.1, "not fully relaxed"], [12.0, 19.4, "not fully relaxed"], [15.0, 18.3, "not fully relaxed"], [18.0, 19.8, "not fully relaxed"]], "PBEsol": [[0.0, 0.2], [3.0, 13.9], [6.0, 24.1], [9.0, 30.4], [9.75, 31.3], [10.5, 17.7, "not fully relaxed"], [12.0, 20.1, "not fully relaxed"], [15.0, 17.8, "not fully relaxed"], [18.0, 19.5, "not fully relaxed"]], "RPBE": [[0.0, -0.1], [3.0, 11.5], [6.0, 20.0], [9.0, 24.9], [9.75, 16.4, "not fully relaxed"], [10.5, 16.1, "not fully relaxed"], [12.0, 16.5, "not fully relaxed"], [15.0, 13.2, "not fully relaxed"], [18.0, 15.8, "not fully relaxed"]]}, "strength_GPa": {"r²SCAN": 29.3, "PBEsol": 31.3, "RPBE": 24.9}, "r²SCAN_at_the_highest_stress": {"mean_sideways_stress_GPa": 13.3, "shear_stress_on_the_plane_GPa": 0.0}, "r²SCAN_structures": {"most_stretched_bond": {"atoms": "Ru–Ru", "length_A": {"at_0_percent": 2.93, "at_the_highest_stress": 3.78}, "its_nearer_atom_from_a_boundary_A": 0.3}, "roomiest_hole": {"at_0_percent": {"radius_to_the_nearest_nucleus_A": 2.1, "that_atom's_first_distance_from_a_boundary_A": 1}, "at_the_highest_stress": {"radius_to_the_nearest_nucleus_A": 2.3, "that_atom's_first_distance_from_a_boundary_A": 2}, "at_18_percent_not_fully_relaxed": {"radius_to_the_nearest_nucleus_A": 3.1, "that_atom's_first_distance_from_a_boundary_A": 2}}, "largest_sideways_slip_between_neighbours_A": {"at_the_highest_stress": 0.5, "at_18_percent_not_fully_relaxed": 2.8}}}, "result": {"strength_GPa": {"r²SCAN": 29.3, "PBEsol": 31.3, "RPBE": 24.9}, "change_from_the_perfect_crystal_percent": {"r²SCAN": -32.9, "PBEsol": -32.7, "RPBE": -34.0}, "agreement": "The methods span 20% of the highest strength. In r²SCAN, PBEsol and RPBE it's weaker than the perfect crystal."}, "structure": {"about": "The bicrystal at its highest stress, relaxed in r²SCAN, in Cartesian Å. Its boundaries began near 0.5 and 0.0 of its height.", "cell": [[2.708, 0.0, 0.0], [-1.354, 12.479, 0.0], [0.0, 0.0, 26.962]], "atoms": ["Ru -0.68 11.06 0.99", "Ru 0.68 5.52 0.91", "Ru -0.68 7.50 1.96", "Ru 2.03 0.80 1.80", "Ru 0.68 3.04 2.77", "Ru 0.68 9.74 2.82", "Ru 2.03 5.29 3.26", "Ru -0.68 11.90 3.77", "Ru 0.68 7.51 4.32", "Ru 2.03 1.64 4.48", "Ru -0.68 9.72 5.21", "Ru 0.68 3.87 5.32", "Ru 0.68 11.95 6.06", "Ru 2.03 6.05 6.16", "Ru 0.68 1.67 6.95", "Ru 0.68 8.29 6.98", "Ru 2.03 3.88 7.74", "Ru -0.68 10.44 7.95", "Ru 0.68 6.10 8.56", "Ru 2.03 0.22 8.77", "Ru -0.68 8.24 9.55", "Ru 0.68 2.46 9.62", "Ru 0.68 10.51 10.28", "Ru 2.03 4.67 10.41", "Ru 0.68 0.27 11.16", "Ru 0.68 6.91 11.43", "Ru 2.03 2.50 11.94", "Ru -0.68 9.11 12.04", "Ru 0.68 4.74 12.79", "Ru 0.68 11.30 12.94", "Ru 2.04 1.43 14.47", "Ru 0.68 6.97 14.39", "Ru 2.04 4.99 15.45", "Ru -0.67 11.69 15.29", "Ru 0.68 9.46 16.25", "Ru 0.68 2.75 16.31", "Ru -0.67 7.20 16.74", "Ru 2.04 0.59 17.25", "Ru 0.68 4.99 17.81", "Ru -0.67 10.85 17.96", "Ru 2.04 2.78 18.70", "Ru 0.68 8.62 18.80", "Ru 0.68 0.54 19.54", "Ru -0.67 6.44 19.65", "Ru 0.68 10.83 20.44", "Ru 0.68 4.20 20.46", "Ru -0.67 8.61 21.22", "Ru 2.04 2.05 21.43", "Ru 0.68 6.39 22.04", "Ru -0.67 12.27 22.25", "Ru 2.03 4.25 23.03", "Ru 0.68 10.03 23.10", "Ru 0.68 1.99 23.76", "Ru -0.67 7.82 23.90", "Ru 0.68 12.22 24.64", "Ru 0.68 5.59 24.91", "Ru -0.67 9.99 25.42", "Ru 2.03 3.39 25.52", "Ru 0.68 7.75 26.27", "Ru 0.68 1.19 26.43"]}, "run_times": ["r²SCAN stresses of the perfect crystal, for its lattice, in VASP (2 atoms): 288 s on 16 vCPUs (Intel Xeon).", "PBEsol stresses of the perfect crystal, for its lattice, in VASP (2 atoms): 102 s on 16 vCPUs (Intel Xeon).", "RPBE stresses of the perfect crystal, for its lattice, in VASP (2 atoms): 102 s on 16 vCPUs (Intel Xeon).", "r²SCAN relaxation in VASP, 9 runs (60 atoms): 1,541 to 9,014 s each on 32 vCPUs (AMD EPYC, Intel Xeon).", "r²SCAN single point from other starting moments in VASP (60 atoms): 2,885 s on 32 vCPUs (AMD EPYC).", "PBEsol relaxation in VASP, 9 runs (60 atoms): 951 to 3,963 s each on 32 vCPUs (AMD EPYC, Intel Xeon).", "RPBE relaxation in VASP, 9 runs (60 atoms): 1,334 to 5,224 s each on 32 vCPUs (AMD EPYC, Intel Xeon).", "r²SCAN relaxation in VASP, 9 runs (2 atoms): 140 to 444 s each on 16 vCPUs (AMD EPYC, Intel Xeon).", "r²SCAN single point from other starting moments in VASP (2 atoms): 425 s on 16 vCPUs (AMD EPYC).", "PBEsol relaxation in VASP, 10 runs (2 atoms): 45 to 138 s each on 16 vCPUs (AMD EPYC, Intel Xeon).", "RPBE relaxation in VASP, 9 runs (2 atoms): 46 to 158 s each on 16 vCPUs (AMD EPYC, Intel Xeon)."]}